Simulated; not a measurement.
{"reaction": "Ni(CH2CHCH2)Cp + HI → NiCpI + CH3CHCH2", "what": "Protolysis in the gas: the I of HI takes the place of CH2CHCH2 on Ni, and that leaves with its H.", "abbreviations": {"Cp": "cyclopentadienyl, C5H5", "CH2CHCH2": "allyl"}, "about": "One reaction of two uncharged molecules in the gas. The first is a precursor for atomic layer or chemical vapour deposition, a fragment of one or the product of its earlier exchanges, and the other a co-reactant, etchant, by-product or radical that it may meet. Such reactions run where doses overlap, and are only analogues of those on a surface. The reaction was listed by rule, so the same pair may react faster in another way, and its molecules may never have been made. Each is taken as a monomer, though some, such as BH3 and many of Al's, dimerise. Formulas show which atoms are joined, and no multiple bonds.", "method": {"program": "PySCF 2.15.1, in Gaussian basis sets with density fitting. Elements beyond Kr have scalar-relativistic core potentials, and lighter ones no relativity.", "search": "The learned potential OrbMol-v2 searched each molecule's shapes, conformers and spins. It sought the path from random guesses with the bonds half made, and by drawing the free molecules together, and followed each saddle down on both sides. Isomers of one complex are taken to interconvert freely.", "structures": "The lowest few forms of each molecule and the lowest path's saddles were relaxed in ωB97X-D3(BJ), in def2-TZVP with def2-SVP on C and H. So were that path's intermediates, and the reactants' complex and the deepest one where the potential binds them by over 34 kJ/mol, in one whole spin. That functional also gave the harmonic vibrations (by finite differences), the dipoles, the Mayer bond orders and the Hirshfeld charges, whose free atoms are spherical, spin-restricted Hartree–Fock ones.", "energies": "Single points on those structures in def2-TZVPD, with no counterpoise correction. ωB97M-V is the main method, and each molecule has the spin that is lowest in it. Open shells are unrestricted, and so is a singlet saddle, pair's complex or molecule with a partly filled d shell, where ωB97X-D3(BJ) finds that lower. Those states were tested for stability only in that functional, from which the others start. The d⁰ molecules of Cr, Ru and Os were tested too, unless a doubt says otherwise, but are taken as open shells only where all four functionals prefer that by 8 kJ/mol or more, since exact exchange favours it. Other singlet molecules are restricted and untested. r²SCAN has no exact exchange, and usually puts barriers too low. Spin–orbit coupling is left out, but for the levels of free O, OH and halogen atoms, which are from separate first-order PBE0 runs in our DFT code.", "CCSD(T)": "On restricted Hartree–Fock orbitals with a frozen core, in def2-TZVPP, plus MP2's change on going to def2-QZVPP. It isn't extrapolated to a complete basis. Transition metals' outer s and p shells, and the d shells of Ga to Br and In to I, are correlated in these valence bases with no counterpoise correction, which overbinds their saddles and complexes (by up to 26 kJ/mol, or 39%, in a few tests in MP2).", "thermal_terms": "Ideal gases at 1 bar, of rigid rotors with unscaled harmonic vibrations, each in one conformer. The entropy of modes under about 100 cm⁻¹ is damped by Grimme's formula. All the methods share these terms.", "rates": "Transition-state theory from the free reactants over each saddle, with Eckart's tunnelling. That is in series with their meeting, as hard spheres 5 Å across, and with the products' parting, by detailed balance with such a meeting (or for a single product, with its falling apart at kT/h). They're forward rates, in the limit of high pressure, with any complex in a steady state. An error of 10 kJ/mol changes one eightfold at 300 °C. The shared entropies' error can be tenfold too, and isn't in the spread."}, "known_errors": ["Against measurements on small molecules, ωB97M-V missed three of our five marks. Its reaction enthalpies are off by 7 kJ/mol on average (8%) in 27 cases with no transition metal, which passed, and by 20 (24%) in 14 with one, which missed. Its 16 rates of abstraction are off threefold on average, which passed. Its 12 other rates are off twentyfold, and their changes between like cases by 106%, which missed. The worst are its only two of transition metals: Ti(NMe2)4 with NH3 is ten million times too slow, for no known reason, and Fe(CO)4 with H2, which changes spin, 20,000 times too fast. Its 20 activation energies are off by 7 kJ/mol (42%), which missed. In that order CCSD(T), which lacks that Ti case, is off by 6%, 16%, elevenfold, eightfold and 21%. Four more cases have no calculated rate. Nearly all the rates are of silanes and germanes, and none is of Mo, W, Ru, Rh or Ir, nor of an exchange between centres, a silylation, an addition to an oxo or a transfer of O.", "In 47 random cases with a rate, most of them small, a separate search from other random starts gave one over ten times higher in 1 (2%), by 300,000 times, and over ten times lower in 2.", "DFT refines only the potential's lowest saddle for a stage, unless that fails. "], "molecules": {"Ni(CH2CHCH2)Cp": {"spin": "singlet", "reacting_bonds": ["Ni–C 1.94 Å, order 0.55; summed over that group's 3 donor atoms, 1.96"], "charges_e": ["Ni +0.10"], "dipole_D": 0.98, "symmetry_number": 1}, "HI": {"spin": "singlet", "reacting_bonds": ["H–I 1.61 Å, order 0.99"], "dipole_D": 0.51, "symmetry_number": 1}, "NiCpI": {"spin": "triplet", "reacting_bonds": ["Ni–I 2.40 Å, order 1.12"], "charges_e": ["Ni +0.20"], "dipole_D": 4.01, "symmetry_number": 5}, "CH3CHCH2": {"spin": "singlet", "reacting_bonds": ["H–C 1.10 Å, order 0.96"], "dipole_D": 0.39, "symmetry_number": 1}}, "reaction_enthalpy_at_298_K_kJ_mol": {"ωB97M-V": -94.1, "PW6B95-D3(BJ)": -99.7, "PBE0-D3(BJ)": -98.4, "r²SCAN-D4": -57.6, "CCSD(T)": -41.5, "range": "58.2 kJ/mol, 74% of their mean size", "signs": "agree"}, "of_which_zero_point_kJ_mol": 10.1, "reaction_entropy_at_298_K_J_mol_K": 44.2, "ωB97M-V_reaction_free_energy_at_1_bar_kJ_mol": {"100 °C": -110.3, "200 °C": -114.1, "300 °C": -117.6, "400 °C": -120.9}, "paths": [{"whole_spin": "singlet", "tries": 176, "path": "The lowest found. A lower one may exist.", "stages": [{"saddle_between": "the reactants' complex and the products' complex, by descents on the potential, whose saddle is like this one", "imaginary_mode_cm-1": "923i", "enthalpy_over_the_free_reactants_at_298_K_kJ_mol": {"ωB97M-V": 57.8, "PW6B95-D3(BJ)": 46.3, "PBE0-D3(BJ)": 32.0, "r²SCAN-D4": 23.8, "range": "34.0 kJ/mol, 85% of their mean size", "signs": "agree"}, "of_which_zero_point_kJ_mol": 3.3, "entropy_at_298_K_J_mol_K": -144.5, "parting": ["Ni–C 1.92 Å, order 0.59; summed over that group's 3 donor atoms, 1.79", "H–I 2.07 Å, order 0.49"], "forming": ["Ni–I 3.68 Å, order 0.09", "H–C 1.40 Å, order 0.39"], "other_bonds_between_the_two": ["Ni–H 1.85 Å, order 0.17"], "charge_on_the_first_reactants_atoms_e": 0.4, "structure_Å": "Ni 0.00 0.00 0.00; C -1.43 -1.39 0.62; H -1.47 -1.69 1.67; H -1.79 -2.17 -0.06; C -1.89 -0.03 0.35; H -2.50 0.20 -0.53; C -1.35 0.99 1.15; H -1.00 0.77 2.16; H -1.56 2.04 0.92; C 1.50 -0.61 -1.31; H 1.64 -1.65 -1.58; C 0.75 0.37 -2.01; H 0.19 0.22 -2.93; C 0.74 1.53 -1.20; H 0.19 2.45 -1.40; C 1.62 1.31 -0.06; H 1.84 2.04 0.72; C 2.11 0.00 -0.14; H 2.74 -0.52 0.58; I 1.19 -3.29 1.15; H -0.08 -1.74 0.62"}], "lowest_complexes_found": [{"what": "the products' complex", "enthalpy_over_the_free_reactants_at_298_K_kJ_mol": {"ωB97M-V": -122.5, "PW6B95-D3(BJ)": -122.4, "PBE0-D3(BJ)": -127.6, "r²SCAN-D4": -125.1, "range": "5.2 kJ/mol, 4% of their mean size", "signs": "agree"}, "entropy_at_298_K_J_mol_K": -139.4, "parting": ["Ni–C 2.03 Å, order 0.61; summed over that group's 3 donor atoms, 1.21", "H–I 4.79 Å, order 0.00"], "forming": ["Ni–I 2.48 Å, order 0.92", "H–C 1.10 Å, order 0.96"], "charge_on_the_first_reactants_atoms_e": 0.22}]}, {"whole_spin": "triplet", "tries": 160, "path": "The lowest found. A lower one may exist.", "stages": [{"saddle_between": "the reactants' complex and the products' complex, by descents in DFT", "imaginary_mode_cm-1": "172i", "enthalpy_over_the_free_reactants_at_298_K_kJ_mol": {"ωB97M-V": 62.5, "PW6B95-D3(BJ)": 57.5, "PBE0-D3(BJ)": 57.8, "r²SCAN-D4": 85.7, "range": "28.2 kJ/mol, 43% of their mean size", "signs": "agree"}, "of_which_zero_point_kJ_mol": -4.5, "entropy_at_298_K_J_mol_K": -98.7, "parting": ["Ni–C 2.09 Å, order 0.67; summed over that group's 3 donor atoms, 1.47", "H–I 1.61 Å, order 0.94"], "forming": ["Ni–I 3.26 Å, order 0.15", "H–C 2.92 Å, order 0.00"], "charge_on_the_first_reactants_atoms_e": -0.1, "spin_on_them": 1.97, "structure_Å": "Ni 0.00 0.00 0.00; C -2.03 -1.22 0.10; H -1.67 -1.97 0.80; H -2.54 -1.57 -0.80; C -2.05 0.13 0.44; H -2.53 0.82 -0.26; C -1.27 0.71 1.50; H -1.08 0.09 2.38; H -1.36 1.78 1.68; C 1.65 -0.51 -1.31; H 2.10 -1.50 -1.32; C 0.57 -0.07 -2.13; H 0.03 -0.68 -2.86; C 0.30 1.29 -1.80; H -0.49 1.90 -2.24; C 1.23 1.70 -0.81; H 1.27 2.69 -0.35; C 2.05 0.59 -0.49; H 2.87 0.59 0.23; I 1.31 -2.08 2.14; H 1.32 -0.46 2.18"}]}], "rates": {"whole_spin": "triplet", "°C": [100, 200, 300, 400], "log10_rate_constant_cm3_per_molecule_and_s": {"ωB97M-V": [-20.4, -18.5, -17.2, -16.3], "PW6B95-D3(BJ)": [-19.7, -17.9, -16.8, -15.9], "PBE0-D3(BJ)": [-19.8, -18.0, -16.8, -15.9], "r²SCAN-D4": [-23.7, -21.1, -19.3, -18.1], "range": [4.0, 3.2, 2.5, 2.2]}, "ωB97M-V_log10_chance_per_collision": [-10.8, -9.0, -7.7, -6.8], "ωB97M-V_limited_at_300_°C_by": "a saddle", "ωB97M-V_tunnelling_factor_at_the_highest_saddle": [1.0, 1.0, 1.0, 1.0]}, "doubts": ["Some of these results are doubtful; see the notes after them."], "notes_on_the_results": {"doubts": ["CCSD(T) is unsure for Ni(CH2CHCH2)Cp, whose T1 diagnostic is 0.048.", "The rate is the triplet path's, which the reactants in their lowest spins can reach only by a change of spin. That crossing wasn't calculated, and can make it far slower.", "The singlet path, which the reactants enter with no crossing, gives a log10 rate constant of -19.0 at 300 °C in ωB97M-V, which is what would remain if they never crossed on the way in."]}, "run_times": ["search over shapes, conformers and spins, with the learned potential OrbMol-v2, 4 runs (2 to 19 atoms): 7 to 191 s each on 4 vCPUs (AMD EPYC, Intel Xeon).", "ωB97X-D3(BJ) relaxations and vibrations, and single points in four functionals, in PySCF, 2 runs (12 to 19 atoms): 1,217 to 1,442 s each on 8 vCPUs (AMD EPYC, Intel Xeon).", "ωB97X-D3(BJ) relaxations and vibrations, and single points in four functionals, in PySCF, 2 runs (2 to 9 atoms): 11 to 117 s each on 4 vCPUs (AMD EPYC).", "search for a reaction's path, with the learned potential OrbMol-v2, 4 runs (21 atoms): 472 to 975 s each on 16 vCPUs (AMD EPYC, Intel Xeon).", "ωB97X-D3(BJ) saddle search and vibrations, and single points in four functionals, in PySCF, 2 runs (21 atoms): 2,637 to 15,222 s each on 8 vCPUs (AMD EPYC).", "ωB97X-D3(BJ) relaxation of a complex, its vibrations, and single points in four functionals, in PySCF (21 atoms): 3,381 s on 8 vCPUs (AMD EPYC).", "CCSD(T) in a triple-zeta basis, and MP2 in that and a quadruple-zeta one, in PySCF, 2 runs (12 to 19 atoms): 6,221 to 13,515 s each on 32 vCPUs (AMD EPYC).", "CCSD(T) in a triple-zeta basis, and MP2 in that and a quadruple-zeta one, in PySCF, 2 runs (2 to 9 atoms): 5 to 78 s each on 4 vCPUs (AMD EPYC, Intel Xeon)."]}